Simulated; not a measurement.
{"material": "P6₃/mmc Zn(0001) on P2₁/m ZrSe₃(001)", "family": "metals on semiconductors and insulators", "design": {"substrate": "ZrSe3", "film": "Zn", "fit": 1}, "method": "One abrupt interface between two stoichiometric slabs in vacuum, at 0 K, with the film strained to the substrate. Each crystal was relaxed beforehand in r²SCAN+rVV10 in VASP. The learned potential PET-MAD ranked its faces and endings, and with D3 chose the arrangement, and but for a ferromagnet set the film's thinning and inner displacements and each slab's far face, which DFT holds as they are. r²SCAN+rVV10 in our DFT code (PAW, 480 eV, dipole correction) relaxed up to 6 Å on each side of the interface, and the same atoms of each slab alone, for up to three pairs of endings. The values are those of the pair with the highest work of separation less what its two cuts cost in the potential. Band edges are those of the unstrained bulk crystals in HSE06, plus any spin–orbit shift from r²SCAN in VASP, lined up by the atoms' potentials in each slab's middle, and followed to the interface along any field there.", "check_against_measurements": {"summary": "The barriers were compared with published measurements on 249 pairs, whatever face was measured and with a pair's two barriers related by its measured gap, and were 0.45 eV off for electrons and 0.53 for holes (root mean square), with the largest misses on wide gaps. Their differences between two substrates under one metal beat predicting none, though for electrons only narrowly without the gaps of over 5 eV, but those between two metals on one substrate didn't: they were 0.44 eV off against 0.38, though 70% of those measured at 0.2 eV or more had the right sign. The works were compared with those of 62 pairs, mostly from liquid drops on ceramics or glass and then raised by 28% (the median by which the solid metals' calculated surface energies exceed their liquids' measured surface tensions), and were 0.76 J/m² too high on average, most of all on nitrides, SiC and diamond, and their differences were worse than predicting none (1.04 against 0.54 J/m²). The dipole is unchecked. Where two metals' barriers were calculated to differ by 0.65 eV or more, the measured difference was typically a third of that, so a ranking of metals is the calculation's, and may not hold in real contacts. The 25 electron barriers that were calculated at 0.6 eV or less, with 1.5 eV or more for holes, were 0.5 eV too low on average. About a fifth of the library was added after this comparison: most of its magnets, ordered alloys and semimetals, every crystal of over 24 atoms, and those with Pr, Nd or a noble gas. Eleven electron barriers with those metals, seven of them Cr's, were then 0.77 eV off, or 0.43 without Cr on BN, which was 2.2 eV too low. Three more were stopped unfinished.", "properties": {"electron barrier": {"bar": "missed, with an error in a change of substrate of 0.63 eV, against a bar of 0.40 and 1.31 for predicting no change", "least_change_taken_as_resolved": "0.65 eV"}, "hole barrier": {"bar": "missed, with an error in a change of substrate of 0.80 eV, against a bar of 0.40 and 1.71 for predicting no change", "least_change_taken_as_resolved": "0.8 eV"}}, "failed": {"a barrier's change between two metals on one substrate": "an error of 0.44 eV, against a bar of 0.40 and 0.38 for predicting no change", "work of separation": "an error in a change of 1.04 J/m², against a bar of 0.45 and 0.54 for predicting no change"}}, "warnings": ["Nothing tests whether the two crystals would react, or whether this interface could be grown. Other faces, endings or oxygen contents can give very different values."], "caution": "Some of these results are doubtful; see the notes after them.", "substrate": {"formula": "ZrSe3", "space_group": "P2_1/m", "lattice_lengths_A": [5.418, 3.761, 9.544], "face": "(001)", "cells_in_the_ending": 1, "outer_planes_before_relaxing": "Se₂, Zr at 1.7 Å, Se at 2.6 Å", "hse06_gap_eV": 0.95, "spin_orbit_coupling_included": true, "bare_ionisation_energy_eV": 5.7, "bare_electron_affinity_eV": 4.75}, "film": {"formula": "Zn", "space_group": "P6_3/mmc", "lattice_lengths_A": [2.628, 2.628, 4.727], "face": "(0001)", "cells_in_the_ending": 1, "outer_planes_before_relaxing": "Zn, Zn at 2.4 Å", "bare_work_function_eV": 4.29}, "fit": "15 cells of Zn(0001) on 4 of ZrSe₃(001), with [11-20] along [010], in 81.5 Å² and 171 atoms; the film is strained by −4.6% and −4.8% in the plane and +9.9% along its normal", "values": {"electron_barrier_eV": 0.36, "hole_barrier_eV": 0.59, "work_of_separation_J_per_m2": 0.66, "shortest_distance_across_A": 2.69, "interface_dipole_eV": -0.82}, "standard_errors": {}, "definitions": {"electron_barrier_eV": "The substrate's conduction edge less the Fermi level.", "hole_barrier_eV": "The Fermi level less the substrate's valence edge.", "work_of_separation_J_per_m2": "The energy to part the interface into two relaxed slabs, with the film still strained.", "shortest_distance_across_A": "The shortest distance between an atom of the substrate and one of the film.", "interface_dipole_eV": "How far joining raises the film's levels against the substrate's, from where a common vacuum level puts them."}, "search": ["the learned potential PET-MAD, with D3's dispersion, relaxed 32 placings, and has a work of separation of 0.90 J/m² for this one", "ZrSe₃ ends, before relaxing and in one cell of its face, in Se₂, Zr at 1.7 Å, Se at 2.6 Å", "Zn ends, before relaxing and in one cell of its face, in Zn, Zn at 2.4 Å"], "other_endings": [], "bonding": "shortest distance across 2.69 Å (Zn–Se, the film's atom first); contacts within 1.17 times their covalent radii and 0.7 Å of both atoms' shortest: Zn–Se 6.1 per nm² at 2.69–2.79 Å", "structure": {"cell_A": [[-7.522, 0.0, 0.0], [-3.761, -10.835, 0.0], [0.0, 0.0, 51.84]], "symbols": "Se Se Zr Se Se Zr Se Se Se Se Zr Se Se Zr Se Se Se Se Zr Se Se Zr Se Se Se Se Zr Se Se Zr Se Se Se Se Zr Se Se Zr Se Se Se Se Zr Se Se Zr Se Se Se Se Zr Se Se Zr Se Se Se Se Zr Se Se Zr Se Se Se Se Zr Se Se Zr Se Se Se Se Zr Se Se Zr Se Se Se Se Zr Se Se Zr Se Se Se Se Zr Se Se Zr Se Se Zn Zn Zn Zn Zn Zn Zn Zn Zn Zn Zn Zn Zn Zn Zn Zn Zn Zn Zn Zn Zn Zn Zn Zn Zn Zn Zn Zn Zn Zn Zn Zn Zn Zn Zn Zn Zn Zn Zn Zn Zn Zn Zn Zn Zn Zn Zn Zn Zn Zn Zn Zn Zn Zn Zn Zn Zn Zn Zn Zn Zn Zn Zn Zn Zn Zn Zn Zn Zn Zn Zn Zn Zn Zn Zn", "substrate_atoms": 96, "positions_from_the_learned_potential_A": [[-6.58, -0.19, 6.71], [-6.59, -3.26, 6.74], [-4.7, -4.44, 8.36], [-4.7, -1.73, 9.35], [-6.58, -4.44, 10.34], [-6.58, -1.73, 11.33], [-4.7, -2.93, 12.93], [-4.7, -0.57, 12.99], [-6.58, -4.36, 16.17], [-6.58, -2.01, 16.23], [-4.7, -3.21, 17.83], [-4.7, -0.49, 18.8], [-6.58, -3.21, 19.82], [-6.58, -0.5, 20.79], [-4.7, -1.69, 22.4], [-4.7, -4.76, 22.45], [-6.58, -3.13, 25.63], [-6.58, -0.77, 25.69], [-4.7, -1.97, 27.29], [-4.7, -4.68, 28.31], [-6.58, -1.98, 29.26], [-6.58, -4.69, 30.3], [-4.72, -0.61, 31.85], [-4.72, -3.36, 31.85], [-2.82, -0.19, 6.71], [-2.83, -3.26, 6.74], [-8.47, -4.44, 8.36], [-0.94, -1.73, 9.35], [-2.82, -4.44, 10.34], [-2.82, -1.73, 11.33], [-8.46, -2.93, 12.93], [-0.94, -0.57, 12.99], [-2.82, -4.36, 16.17], [-2.82, -2.01, 16.23], [-8.46, -3.21, 17.83], [-0.94, -0.49, 18.8], [-2.82, -3.21, 19.82], [-2.82, -0.5, 20.79], [-0.94, -1.69, 22.4], [-8.46, -4.76, 22.45], [-2.82, -3.13, 25.63], [-2.82, -0.77, 25.69], [-0.94, -1.97, 27.29], [-8.46, -4.68, 28.31], [-2.82, -1.98, 29.28], [-2.82, -4.68, 30.3], [-0.91, -0.6, 31.86], [-8.44, -3.37, 31.88], [-6.58, -5.6, 6.71], [-6.59, -8.68, 6.74], [-4.7, -9.86, 8.36], [-4.7, -7.15, 9.35], [-6.58, -9.86, 10.34], [-6.58, -7.15, 11.33], [-4.7, -8.35, 12.93], [-4.7, -5.99, 12.99], [-6.58, -9.78, 16.17], [-6.58, -7.43, 16.23], [-4.7, -8.62, 17.83], [-4.7, -5.91, 18.8], [-6.58, -8.63, 19.82], [-6.58, -5.91, 20.79], [-4.7, -7.11, 22.4], [-4.7, -10.18, 22.45], [-6.58, -8.55, 25.63], [-6.58, -6.19, 25.69], [-4.7, -7.39, 27.29], [-4.7, -10.1, 28.31], [-6.58, -7.39, 29.26], [-6.58, -10.1, 30.3], [-4.68, -6.05, 31.84], [-4.72, -8.74, 31.82], [-2.82, -5.6, 6.71], [-10.35, -8.68, 6.74], [-8.47, -9.86, 8.36], [-8.46, -7.15, 9.35], [-10.34, -9.86, 10.34], [-2.82, -7.15, 11.33], [-8.46, -8.35, 12.93], [-8.46, -5.99, 12.99], [-10.34, -9.78, 16.17], [-2.82, -7.43, 16.23], [-8.46, -8.62, 17.83], [-8.46, -5.91, 18.8], [-10.34, -8.63, 19.82], [-2.82, -5.91, 20.79], [-8.46, -7.11, 22.4], [-8.46, -10.18, 22.45], [-10.34, -8.55, 25.63], [-2.82, -6.19, 25.69], [-8.46, -7.39, 27.29], [-8.46, -10.1, 28.31], [-2.82, -7.4, 29.26], [-10.34, -10.1, 30.29], [-8.48, -6.07, 31.81], [-8.44, -8.72, 31.81], [-7.37, -3.93, 45.13], [-8.63, -3.2, 42.53], [-7.38, -3.93, 39.94], [-8.6, -3.24, 37.1], [-7.79, -4.09, 34.37], [-1.11, -1.76, 45.13], [-2.36, -1.04, 42.53], [-1.11, -1.77, 39.94], [-2.36, -1.02, 37.52], [-1.52, -1.95, 34.86], [-6.12, -10.43, 45.13], [-7.37, -9.71, 42.53], [-6.12, -10.43, 39.94], [-7.36, -9.66, 37.55], [-6.56, -10.6, 35.06], [-7.37, -8.27, 45.13], [-8.63, -7.54, 42.53], [-7.38, -8.27, 39.94], [-8.6, -7.52, 36.8], [-7.77, -8.51, 34.37], [-8.63, -6.1, 45.13], [-2.36, -5.37, 42.53], [-8.63, -6.1, 39.94], [-2.35, -5.4, 37.58], [-9.04, -6.28, 34.38], [-4.87, -3.93, 45.13], [-6.12, -3.2, 42.53], [-4.87, -3.93, 39.94], [-6.1, -3.22, 37.57], [-5.28, -4.09, 34.35], [-6.12, -1.76, 45.13], [-7.37, -1.04, 42.53], [-6.12, -1.77, 39.94], [-7.38, -1.02, 37.55], [-6.52, -1.98, 35.13], [-11.14, -10.43, 45.13], [-4.87, -9.71, 42.53], [-11.14, -10.43, 39.94], [-4.83, -9.68, 36.84], [-4.0, -10.71, 34.31], [-4.87, -8.27, 45.13], [-6.12, -7.54, 42.53], [-4.87, -8.27, 39.94], [-6.1, -7.53, 37.52], [-5.28, -8.48, 34.39], [-6.12, -6.1, 45.13], [-7.37, -5.37, 42.53], [-6.12, -6.1, 39.94], [-7.35, -5.39, 37.51], [-6.54, -6.3, 34.94], [-2.36, -3.93, 45.13], [-3.61, -3.2, 42.53], [-2.36, -3.93, 39.94], [-3.61, -3.21, 37.54], [-2.77, -4.22, 35.11], [-3.61, -1.76, 45.13], [-4.87, -1.04, 42.53], [-3.62, -1.77, 39.94], [-4.88, -0.99, 37.07], [-3.98, -2.01, 34.81], [-8.63, -10.43, 45.13], [-9.88, -9.71, 42.53], [-8.63, -10.43, 39.94], [-9.88, -9.68, 37.53], [-9.02, -10.7, 34.32], [-9.88, -8.27, 45.13], [-3.61, -7.54, 42.53], [-9.88, -8.27, 39.94], [-3.6, -7.53, 37.49], [-10.3, -8.52, 34.94], [-3.61, -6.1, 45.13], [-4.87, -5.37, 42.53], [-3.62, -6.1, 39.94], [-4.83, -5.35, 36.82], [-4.01, -6.32, 34.38]], "relaxed_positions_A": [[-6.58, -0.19, 6.71], [-6.59, -3.26, 6.74], [-4.7, -4.44, 8.36], [-4.7, -1.73, 9.35], [-6.58, -4.44, 10.34], [-6.58, -1.73, 11.33], [-4.7, -2.93, 12.93], [-4.7, -0.57, 12.99], [-6.58, -4.36, 16.17], [-6.58, -2.01, 16.23], [-4.7, -3.21, 17.83], [-4.7, -0.49, 18.8], [-6.58, -3.21, 19.82], [-6.58, -0.5, 20.79], [-4.7, -1.69, 22.4], [-4.7, -4.76, 22.45], [-6.58, -3.13, 25.63], [-6.58, -0.77, 25.69], [-4.7, -1.97, 27.29], [-4.7, -4.67, 28.3], [-6.59, -1.97, 29.27], [-6.58, -4.67, 30.3], [-4.71, -0.59, 31.86], [-4.71, -3.31, 31.86], [-2.82, -0.19, 6.71], [-2.83, -3.26, 6.74], [-8.47, -4.44, 8.36], [-0.94, -1.73, 9.35], [-2.82, -4.44, 10.34], [-2.82, -1.73, 11.33], [-8.46, -2.93, 12.93], [-0.94, -0.57, 12.99], [-2.82, -4.36, 16.17], [-2.82, -2.01, 16.23], [-8.46, -3.21, 17.83], [-0.94, -0.49, 18.8], [-2.82, -3.21, 19.82], [-2.82, -0.5, 20.79], [-0.94, -1.69, 22.4], [-8.46, -4.76, 22.45], [-2.82, -3.13, 25.63], [-2.82, -0.77, 25.69], [-0.94, -1.97, 27.29], [-8.46, -4.68, 28.3], [-2.82, -1.97, 29.28], [-2.82, -4.66, 30.29], [-0.92, -0.53, 31.87], [-8.45, -3.4, 31.88], [-6.58, -5.6, 6.71], [-6.59, -8.68, 6.74], [-4.7, -9.86, 8.36], [-4.7, -7.15, 9.35], [-6.58, -9.86, 10.34], [-6.58, -7.15, 11.33], [-4.7, -8.35, 12.93], [-4.7, -5.99, 12.99], [-6.58, -9.78, 16.17], [-6.58, -7.43, 16.23], [-4.7, -8.62, 17.83], [-4.7, -5.91, 18.8], [-6.58, -8.63, 19.82], [-6.58, -5.91, 20.79], [-4.7, -7.11, 22.4], [-4.7, -10.18, 22.45], [-6.58, -8.55, 25.63], [-6.58, -6.19, 25.69], [-4.7, -7.39, 27.29], [-4.7, -10.09, 28.29], [-6.58, -7.38, 29.26], [-6.58, -10.1, 30.29], [-4.67, -6.04, 31.82], [-4.72, -8.74, 31.81], [-2.82, -5.6, 6.71], [-10.35, -8.68, 6.74], [-8.47, -9.86, 8.36], [-8.46, -7.15, 9.35], [-10.34, -9.86, 10.34], [-2.82, -7.15, 11.33], [-8.46, -8.35, 12.93], [-8.46, -5.99, 12.99], [-10.34, -9.78, 16.17], [-2.82, -7.43, 16.23], [-8.46, -8.62, 17.83], [-8.46, -5.91, 18.8], [-10.34, -8.63, 19.82], [-2.82, -5.91, 20.79], [-8.46, -7.11, 22.4], [-8.46, -10.18, 22.45], [-10.34, -8.55, 25.63], [-2.82, -6.19, 25.69], [-8.46, -7.39, 27.29], [-8.46, -10.1, 28.29], [-2.82, -7.38, 29.26], [-10.34, -10.09, 30.29], [-8.47, -5.98, 31.83], [-8.44, -8.75, 31.81], [-7.56, -4.02, 45.19], [-8.82, -3.29, 42.59], [-7.57, -4.02, 40.0], [-8.77, -3.32, 37.45], [-7.63, -4.04, 34.75], [-1.3, -1.85, 45.19], [-2.55, -1.12, 42.59], [-1.3, -1.85, 40.0], [-2.52, -1.12, 37.54], [-1.36, -1.9, 35.13], [-6.31, -10.52, 45.19], [-7.56, -9.79, 42.59], [-6.31, -10.52, 40.0], [-7.53, -9.77, 37.58], [-6.4, -10.55, 35.06], [-7.56, -8.35, 45.19], [-8.82, -7.62, 42.59], [-7.57, -8.35, 40.0], [-8.76, -7.63, 37.11], [-7.65, -8.44, 34.54], [-8.82, -6.18, 45.19], [-2.55, -5.46, 42.59], [-8.82, -6.19, 40.0], [-2.5, -5.5, 37.59], [-8.89, -6.22, 34.54], [-5.06, -4.02, 45.19], [-6.31, -3.29, 42.59], [-5.06, -4.02, 40.0], [-6.26, -3.33, 37.58], [-5.12, -3.97, 34.43], [-6.31, -1.85, 45.19], [-7.56, -1.12, 42.59], [-6.31, -1.85, 40.0], [-7.54, -1.12, 37.53], [-6.37, -1.9, 35.14], [-11.32, -10.52, 45.19], [-5.06, -9.79, 42.59], [-11.33, -10.52, 40.0], [-5.0, -9.78, 37.22], [-3.86, -10.63, 34.63], [-5.06, -8.35, 45.19], [-6.31, -7.62, 42.59], [-5.06, -8.35, 40.0], [-6.25, -7.62, 37.55], [-5.12, -8.43, 34.49], [-6.31, -6.18, 45.19], [-7.56, -5.46, 42.59], [-6.31, -6.19, 40.0], [-7.51, -5.49, 37.46], [-6.39, -6.24, 34.94], [-2.55, -4.02, 45.19], [-3.8, -3.29, 42.59], [-2.55, -4.02, 40.0], [-3.78, -3.33, 37.57], [-2.65, -4.12, 35.13], [-3.8, -1.85, 45.19], [-5.06, -1.12, 42.59], [-3.8, -1.85, 40.0], [-5.04, -1.12, 37.49], [-3.86, -1.9, 35.19], [-8.82, -10.52, 45.19], [-10.07, -9.79, 42.59], [-8.82, -10.52, 40.0], [-10.03, -9.78, 37.5], [-8.86, -10.66, 34.43], [-10.07, -8.35, 45.19], [-3.8, -7.62, 42.59], [-10.07, -8.35, 40.0], [-3.76, -7.62, 37.55], [-10.16, -8.43, 34.96], [-3.8, -6.18, 45.19], [-5.06, -5.46, 42.59], [-3.8, -6.19, 40.0], [-4.98, -5.46, 37.07], [-3.89, -6.23, 34.48]], "largest_force_eV_per_A": 0.039}, "notes_on_the_results": {"known_limit": "Against measurements of liquid metals on crystals with a gap, this method's works of separation did worse than predicting no change. They are those of ideal, clean faces, and can be many times the measured ones, above all on diamond, SiC and nitrides. "}, "run_times": ["structure search with the learned potential PET-MAD and D3 (171 atoms): 288 s on 16 vCPUs (AMD EPYC).", "r²SCAN+rVV10 potentials and edges of a bulk crystal in our DFT code (8 atoms): 10 s on 16 vCPUs (AMD EPYC).", "HSE06 band edges of a bulk crystal in our DFT code (8 atoms): 9 s on 16 vCPUs (AMD EPYC).", "r²SCAN+rVV10 relaxation of a slab in our DFT code, 3 runs (75 to 171 atoms): 57 to 979 s each on 16 vCPUs (AMD EPYC, Intel Xeon).", "r²SCAN+rVV10 single point of a slab in our DFT code (171 atoms): 373 s on 60 vCPUs (AMD EPYC).", "r²SCAN+rVV10 single point of a slab in our DFT code, 2 runs (75 to 96 atoms): 84 to 168 s each on 16 vCPUs (AMD EPYC)."]}